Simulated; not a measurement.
{"formula": "Gd2SiO4(CO3)", "space_group": "P-1", "property": "Bader charges", "method": {"name": "r²SCAN, with Bader's analysis of the density", "program": "our DFT code", "known_error": "In our tests on over 100 crystals, our DFT code's and VASP's mean charges of an element differed by 0.01 e in the median, and by about 0.3 e at most, in perchlorates, where our DFT code's match a calculation with all the electrons."}, "notes": ["Sites are numbered by element in the order of the structure's list, and are given only where an element's atoms differ by 0.05 e or more.", "A Bader charge is not an oxidation state: in a salt it's usually smaller, and in an alloy it also counts how the atoms share the space.", "Our own script averages the atoms' charges, and gives any maximum of the density on a bond between two like atoms of a non-metal or metalloid to those atoms.", "The remaining notes are on the crystal's structure and ground state.", "The gap in r²SCAN is typically 20 to 30% too narrow, by our tests.", "r²SCAN can choose the wrong magnetic order, or give one to a crystal that really has none."], "structure": {"cell": {"a": 6.538, "b": 6.629, "c": 6.749, "alpha": 95.47, "beta": 116.58, "gamma": 92.09}, "sites": [["Gd", "2i", 0.2382, 0.3371, 0.3061], ["Gd", "2i", 0.249, 0.0878, 0.7965], ["Si", "2i", 0.2391, 0.8444, 0.2619], ["C", "2i", 0.3076, 0.591, 0.7669], ["O", "2i", 0.0129, 0.254, 0.9291], ["O", "2i", 0.1607, 0.7182, 0.7512], ["O", "2i", 0.1675, 0.0168, 0.4096], ["O", "2i", 0.236, 0.4082, 0.6646], ["O", "2i", 0.3792, 0.6736, 0.4118], ["O", "2i", 0.3814, 0.9685, 0.1592], ["O", "2i", 0.4772, 0.3555, 0.1211]], "relaxed_in": "r²SCAN", "starting_structure": "a guess, made by putting other elements into another crystal's structure, and relaxing or resizing it with learned potentials"}, "values": {"mean_charges_e": {"Gd": 2.26, "Si": 3.31, "C": 2.4, "O": -1.46}, "charges_of_unlike_sites_e": {"O1": -1.57, "O2": -1.32, "O3": -1.56, "O4": -1.32, "O5": -1.57, "O6": -1.57, "O7": -1.32}, "mean_basin_volumes_Å3": {"Gd": 14.1, "Si": 2.8, "C": 2.8, "O": 13.7}}, "ground_state": {"method": "r²SCAN", "program": "our DFT code", "energy_above_hull_meV_per_atom": 0, "magnetic_order": "antiferromagnetic"}, "run_times": {"this_property": ["Our DFT code, r²SCAN single point with Bader charges (22 atoms, 168 k-points, spin-polarised): 2.9 min on 16 vCPUs (Intel Xeon)."]}}